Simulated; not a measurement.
{"property": "migration barrier, by several methods", "host": "SiGe", "host_structure": "ordered zinc-blende", "defect": "interstitial Zr", "charge": 1, "unpaired_electrons": 3, "definition": "The highest point of the lowest path that was found on which the guest can travel without end in at least one direction, counted from the defect's lowest form (a form is a relaxed local minimum), at a fixed charge and spin. As for diffusion in equilibrium, the path needn't pass through that form, though a guest that starts there has to get out of it first. The guest may take a host atom's site while that atom stays beside it (within 3.3 Å for the lowest form, unless the path has a lower one, and about 4.7 Å on the way, or 0.3 Å more in the larger cell). It leaves out the energy to form the defect, and any trapping at others. That path is r²SCAN's, for travel in all three dimensions. A rough first look in r²SCAN tried the charges +2, +1 and 0. This one was taken as the lowest of those over part of the gap. It needn't be the stable one at a given Fermi level.", "in_every_method": "The structures are r²SCAN's, in fixed supercells on the host's r²SCAN lattice, and the other methods' values are at those. A method shares the doubts of those that it builds on. There is no zero-point, thermal or spin–orbit term, and the two functionals have no added dispersion term. The number of unpaired electrons is held. A charged cell has a uniform background, and no correction, which would nearly cancel in a barrier.", "check_against_measurements": "The measured barriers were of guests and vacancies, mostly in silicon, all under 2.1 eV, and none of a halogen. RPA+ and CCSD(T) came no nearer than r²SCAN. The search can miss a lower form or path, which no later method would mend, and a measured barrier can include trapping or be along a harder direction.", "methods": [{"method": "r²SCAN", "program": "dft", "how": "Plane-wave PAW DFT, on the host's r²SCAN lattice, with the supercell fixed and all atoms free. Forms were relaxed from many starts and joined by climbing-image elastic bands, in r²SCAN at 420 eV, in 64 sites with 2×2×2 k-points. The search then went on from its low forms and hops in 216 sites with one mean-value k-point. In all it took 88 relaxations and 27 bands in r²SCAN. r²SCAN's barrier is from single points on the deciding structures, at 520 eV with 2×2×2 k-points. Those runs were made earlier, and aren't among the times below.", "known_error": "It missed 20 measured barriers in covalent semiconductors by 0.11 eV on average (at worst 0.75 too low).", "doubts": ["Some of these results are doubtful; see the notes after them."], "barrier_eV": 2.36, "notes_on_the_results": {"doubts": ["If the spin changes on the way, to 1 unpaired electrons, the barrier in r²SCAN could be as low as 1.99 eV. The crossing between the spins wasn't calculated.", "If the spin changes on the way, to 1 unpaired electrons, the barrier in HSE06 could be as low as 2.05 eV. The crossing between the spins wasn't calculated. That was in the earlier runs, in which HSE06 also relaxed the structures."]}}, {"method": "HSE06", "program": "dft", "how": "r²SCAN's value, plus the change from r²SCAN to HSE06 in self-consistent single points, in 64 sites at 520 eV with 2×2×2 k-points.", "known_error": "It missed 20 measured barriers in covalent semiconductors by 0.14 eV on average (at worst 0.76 too low).", "barrier_eV": 2.49}, {"method": "RPA+ on r²SCAN's orbitals", "program": "dft", "how": "r²SCAN's value, plus the change from r²SCAN to exact exchange with random-phase correlation and a local short-range correction, evaluated once on r²SCAN's orbitals. That is for the whole cell of 64 sites at 500 eV, without the cores' correlation, at the one k-point (½, ½, 0).", "known_error": "It missed 19 measured barriers in covalent semiconductors by 0.11 eV on average (at worst 0.78 too low). Another k-point moved its change by up to 0.24 eV in a test with a small gap, and by 0.03 or less in four others.", "barrier_eV": 2.42, "each_run_with_its_scf": ["26.6 minutes on 32 vCPUs, with 23 GiB", "23.5 minutes on 32 vCPUs, with 23 GiB"]}, {"method": "RPA+ on HSE06's orbitals", "program": "dft", "how": "HSE06's value, plus the change from HSE06 to exact exchange with random-phase correlation and a local short-range correction, evaluated once on HSE06's orbitals. That is for the whole cell of 64 sites at 500 eV, without the cores' correlation, at the one k-point (½, ½, 0).", "known_error": "It missed 20 measured barriers in covalent semiconductors by 0.11 eV on average (at worst 0.77 too low). Other k-points moved its change by up to 0.05 eV in five hops in Si and Ge.", "barrier_eV": 2.47, "each_run_with_its_scf": ["31.8 minutes on 32 vCPUs, with 33 GiB", "30.5 minutes on 32 vCPUs, with 33 GiB"]}, {"method": "CCSD(T) embedded in RPA+", "program": "dft", "how": "The value in RPA+ on HSE06's orbitals, plus the change when coupled cluster with singles, doubles and perturbative triples replaces it for a region around the defect, in the same cell and at the same k-point. It keeps about 8 to 11 virtual natural orbitals for each occupied one, with an MP2 correction for more. The rest of the crystal stays in RPA+.", "known_error": "It missed 20 measured barriers in covalent semiconductors by 0.11 eV on average (at worst 0.73 too low). A larger region or more virtual orbitals moved it by up to 0.03 eV in five simple closed-shell hops.", "why_null": "It wasn't run, since a region of whole shells, with all the nearest neighbours of the atoms that change, would have over about 33 occupied orbitals, the limit that was set for these machines' memory.", "barrier_eV": null}], "structures": {"about": "r²SCAN's places in the smaller cell, in Å, of the atoms near the change, at the minimum and then at the saddle, where like atoms are paired by nearness. The saddle needn't lie beside the minimum, so the arrows needn't show a single hop, and an atom's periodic image may be nearer to the guest than the place that is shown.", "unit_cell_ang": [[5.545, 0.0, 0.0], [0.0, 5.545, 0.0], [0.0, 0.0, 5.545]], "supercell_ang": [[0.0, 0.0, 11.09], [11.09, 0.0, 0.0], [0.0, 11.09, 0.0]], "atoms": ["Zr 0.00 0.00 0.00 → -0.66 0.66 0.66", "Si -1.47 1.47 -1.47 → -1.48 1.47 -1.61", "Si 1.47 1.47 1.47 → 1.61 1.47 1.48", "Si 1.47 -1.47 -1.47 → 1.34 -1.33 -1.34", "Si -1.47 -1.47 1.47 → -1.48 -1.61 1.48", "Ge -2.87 0.00 0.00 → -3.02 -0.10 -0.09", "Ge 0.00 0.00 2.87 → 0.09 -0.10 3.02", "Ge 0.00 2.87 0.00 → 0.10 3.02 -0.10", "Ge 0.00 0.00 -2.87 → -0.02 0.02 -2.82", "Ge 2.87 0.00 0.00 → 2.81 0.02 0.02", "Ge 0.00 -2.87 0.00 → -0.01 -2.81 0.02"]}, "run_times": ["r²SCAN single point, in the DFT code, 2 runs (65 atoms): 43 to 55 s each on 16 vCPUs (AMD EPYC).", "HSE06 single point, in the DFT code, 2 runs (65 atoms): 350 to 601 s each on 16 vCPUs (AMD EPYC).", "RPA+ single point on r²SCAN's orbitals, in the DFT code, 2 runs (65 atoms): 1,410 to 1,597 s each on 32 vCPUs (AMD EPYC).", "RPA+ single point on HSE06's orbitals, in the DFT code, 2 runs (65 atoms): 1,829 to 1,907 s each on 32 vCPUs (AMD EPYC)."]}